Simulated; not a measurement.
{"series": "Reactions of Mo((CH3)3CN)2Cl2 in the gas: exchange at Mo–Cl", "what_changes": "the other molecule", "about": "These values are gathered from the members' own records, and the series may have further members that aren't given here. A pair of members is compared in the methods that have both. The methods disagree on it if two put it in opposite orders, each by more than any stated margin, and it's otherwise too close to tell if one is within that margin. Signs are counted likewise. A percentage is null where the mean size is within the margin. Agreement between methods doesn't show that they're right.", "quantities": [{"quantity": "the reaction's enthalpy at 298 K, in kJ/mol", "methods_and_checks": ["Single points in def2-TZVPD in PySCF, on ωB97X-D3(BJ) structures (or in a few cases ωB97X-V's) that the learned potential OrbMol-v2 proposed, with harmonic thermal terms. Each is one reaction of free molecules in the gas, which was listed by rule, and the pair may react faster in another way. Against measurements on small molecules, ωB97M-V missed three of our five marks. Its reaction enthalpies are off by 7 kJ/mol on average (8%) in 27 cases with no transition metal, which passed, and by 20 (24%) in 14 with one, which missed. Its 16 rates of abstraction are off threefold on average, which passed. Its 12 other rates are off twentyfold, and their changes between like cases by 106%, which missed. The worst are its only two of transition metals: Ti(NMe2)4 with NH3 is ten million times too slow, for no known reason, and Fe(CO)4 with H2, which changes spin, 20,000 times too fast. Its 20 activation energies are off by 7 kJ/mol (42%), which missed. In that order CCSD(T), which lacks that Ti case, is off by 6%, 16%, elevenfold, eightfold and 21%. Four more cases have no calculated rate. Nearly all the rates are of silanes and germanes, and none is of Mo, W, Ru, Rh or Ir, nor of an exchange between centres, a silylation, an addition to an oxo or a transfer of O."], "members": [{"member": "Mo((CH3)3CN)2Cl2 + Al(CH3)3 → Mo((CH3)3CN)2(CH3)Cl + Al(CH3)2Cl", "ωB97M-V": -38.4, "PW6B95-D3(BJ)": -33.2, "PBE0-D3(BJ)": -33.6, "r²SCAN-D4": -32.3}, {"member": "Mo((CH3)3CN)2Cl2 + AlH3 → MoH((CH3)3CN)2Cl + AlH2Cl", "note": "Its own record has doubts.", "ωB97M-V": -44.9, "PW6B95-D3(BJ)": -36.0, "PBE0-D3(BJ)": -35.0, "r²SCAN-D4": -33.5}, {"member": "Mo((CH3)3CN)2Cl2 + BH3 → MoH((CH3)3CN)2Cl + BH2Cl", "note": "Its own record has doubts.", "ωB97M-V": 19.3, "PW6B95-D3(BJ)": 25.7, "PBE0-D3(BJ)": 25.3, "r²SCAN-D4": 30.5}, {"member": "Mo((CH3)3CN)2Cl2 + CH3OH → Mo((CH3)3CN)2(CH3O)Cl + HCl", "ωB97M-V": 31.7, "PW6B95-D3(BJ)": 35.8, "PBE0-D3(BJ)": 36.6, "r²SCAN-D4": 29.7}, {"member": "Mo((CH3)3CN)2Cl2 + HCOOH → Mo((CH3)3CN)2(HCOO)Cl + HCl", "note": "Its own record has doubts.", "ωB97M-V": 17.5, "PW6B95-D3(BJ)": 24.7, "PBE0-D3(BJ)": 29.1, "r²SCAN-D4": 21.9}, {"member": "Mo((CH3)3CN)2Cl2 + HI → Mo((CH3)3CN)2ClI + HCl", "ωB97M-V": -6.1, "PW6B95-D3(BJ)": -9.3, "PBE0-D3(BJ)": -10.3, "r²SCAN-D4": -3.8}, {"member": "Mo((CH3)3CN)2Cl2 + N2H4 → Mo((CH3)3CN)2(NH2NH)Cl + HCl", "ωB97M-V": 37.7, "PW6B95-D3(BJ)": 42.1, "PBE0-D3(BJ)": 42.6, "r²SCAN-D4": 39.5}, {"member": "Mo((CH3)3CN)2Cl2 + Si2H6 → Mo((CH3)3CN)2(SiH3)Cl + SiH3Cl", "ωB97M-V": -1.7, "PW6B95-D3(BJ)": 8.0, "PBE0-D3(BJ)": 13.1, "r²SCAN-D4": 21.6}, {"member": "Mo((CH3)3CN)2Cl2 + Si2H6 → MoH((CH3)3CN)2Cl + SiH3SiH2Cl", "ωB97M-V": 32.4, "PW6B95-D3(BJ)": 42.1, "PBE0-D3(BJ)": 42.4, "r²SCAN-D4": 48.0}, {"member": "Mo((CH3)3CN)2Cl2 + SiH3N(CH3)2 → Mo((CH3)3CN)2(N(CH3)2)Cl + SiH3Cl", "ωB97M-V": 4.5, "PW6B95-D3(BJ)": 6.2, "PBE0-D3(BJ)": 3.7, "r²SCAN-D4": 2.4}, {"member": "Mo((CH3)3CN)2Cl2 + SiH4 → Mo((CH3)3CN)2(SiH3)Cl + HCl", "ωB97M-V": 91.1, "PW6B95-D3(BJ)": 95.0, "PBE0-D3(BJ)": 91.0, "r²SCAN-D4": 107.1}, {"member": "Mo((CH3)3CN)2Cl2 + Zn(C2H5)2 → Mo((CH3)3CN)2(C2H5)Cl + Zn(C2H5)Cl", "ωB97M-V": -39.6, "PW6B95-D3(BJ)": -35.8, "PBE0-D3(BJ)": -36.6, "r²SCAN-D4": -32.9}], "agreement": {"margin": 4.0, "all methods": {"on_each_member's_sign": {"agree": 9, "disagree": 0, "too_close_to_tell": 3}, "on_each_pair's_order": {"agree": 57, "disagree": 2, "too_close_to_tell": 7}}, "PW6B95-D3(BJ) against ωB97M-V": {"on_each_member's_sign": {"agree": 11, "disagree": 0, "too_close_to_tell": 1}, "on_each_pair's_order": {"agree": 59, "disagree": 0, "too_close_to_tell": 7}, "mean_difference": 5.15, "mean_absolute_difference_as_percent_of_the_mean_size": 18.7, "mean_absolute_difference_in_changes_between_members_as_percent_of_their_mean_size": 9.3}, "PBE0-D3(BJ) against ωB97M-V": {"on_each_member's_sign": {"agree": 10, "disagree": 0, "too_close_to_tell": 2}, "on_each_pair's_order": {"agree": 59, "disagree": 1, "too_close_to_tell": 6}, "mean_difference": 5.4, "mean_absolute_difference_as_percent_of_the_mean_size": 20.6, "mean_absolute_difference_in_changes_between_members_as_percent_of_their_mean_size": 14.5}, "r²SCAN-D4 against ωB97M-V": {"on_each_member's_sign": {"agree": 9, "disagree": 0, "too_close_to_tell": 3}, "on_each_pair's_order": {"agree": 57, "disagree": 2, "too_close_to_tell": 7}, "mean_difference": 7.89, "mean_absolute_difference_as_percent_of_the_mean_size": 28.2, "mean_absolute_difference_in_changes_between_members_as_percent_of_their_mean_size": 20.5}}}, {"quantity": "the enthalpy of the fastest path's highest saddle over the free reactants at 298 K, in kJ/mol", "methods_and_checks": ["Single points in def2-TZVPD in PySCF, on ωB97X-D3(BJ) structures (or in a few cases ωB97X-V's) that the learned potential OrbMol-v2 proposed, with harmonic thermal terms. Each is one reaction of free molecules in the gas, which was listed by rule, and the pair may react faster in another way. Against measurements on small molecules, ωB97M-V missed three of our five marks. Its reaction enthalpies are off by 7 kJ/mol on average (8%) in 27 cases with no transition metal, which passed, and by 20 (24%) in 14 with one, which missed. Its 16 rates of abstraction are off threefold on average, which passed. Its 12 other rates are off twentyfold, and their changes between like cases by 106%, which missed. The worst are its only two of transition metals: Ti(NMe2)4 with NH3 is ten million times too slow, for no known reason, and Fe(CO)4 with H2, which changes spin, 20,000 times too fast. Its 20 activation energies are off by 7 kJ/mol (42%), which missed. In that order CCSD(T), which lacks that Ti case, is off by 6%, 16%, elevenfold, eightfold and 21%. Four more cases have no calculated rate. Nearly all the rates are of silanes and germanes, and none is of Mo, W, Ru, Rh or Ir, nor of an exchange between centres, a silylation, an addition to an oxo or a transfer of O."], "members": [{"member": "Mo((CH3)3CN)2Cl2 + AlH3 → MoH((CH3)3CN)2Cl + AlH2Cl", "note": "Its own record has doubts.", "ωB97M-V": -105.1, "PW6B95-D3(BJ)": -111.3, "PBE0-D3(BJ)": -107.5, "r²SCAN-D4": -101.9}, {"member": "Mo((CH3)3CN)2Cl2 + CH3OH → Mo((CH3)3CN)2(CH3O)Cl + HCl", "ωB97M-V": 29.8, "PW6B95-D3(BJ)": 33.6, "PBE0-D3(BJ)": 26.1, "r²SCAN-D4": 18.7}, {"member": "Mo((CH3)3CN)2Cl2 + HCOOH → Mo((CH3)3CN)2(HCOO)Cl + HCl", "note": "Its own record has doubts.", "ωB97M-V": 20.7, "PW6B95-D3(BJ)": 23.1, "PBE0-D3(BJ)": 20.6, "r²SCAN-D4": 13.7}, {"member": "Mo((CH3)3CN)2Cl2 + HI → Mo((CH3)3CN)2ClI + HCl", "ωB97M-V": 34.4, "PW6B95-D3(BJ)": 26.0, "PBE0-D3(BJ)": 17.7, "r²SCAN-D4": 20.7}, {"member": "Mo((CH3)3CN)2Cl2 + N2H4 → Mo((CH3)3CN)2(NH2NH)Cl + HCl", "ωB97M-V": 18.3, "PW6B95-D3(BJ)": 24.0, "PBE0-D3(BJ)": 21.5, "r²SCAN-D4": 20.3}, {"member": "Mo((CH3)3CN)2Cl2 + Si2H6 → Mo((CH3)3CN)2(SiH3)Cl + SiH3Cl", "ωB97M-V": 114.1, "PW6B95-D3(BJ)": 101.0, "PBE0-D3(BJ)": 108.2, "r²SCAN-D4": 123.3}, {"member": "Mo((CH3)3CN)2Cl2 + Si2H6 → MoH((CH3)3CN)2Cl + SiH3SiH2Cl", "ωB97M-V": 78.2, "PW6B95-D3(BJ)": 72.2, "PBE0-D3(BJ)": 70.0, "r²SCAN-D4": 80.9}, {"member": "Mo((CH3)3CN)2Cl2 + SiH3N(CH3)2 → Mo((CH3)3CN)2(N(CH3)2)Cl + SiH3Cl", "ωB97M-V": 10.3, "PW6B95-D3(BJ)": 9.2, "PBE0-D3(BJ)": 9.8, "r²SCAN-D4": 12.5}, {"member": "Mo((CH3)3CN)2Cl2 + SiH4 → Mo((CH3)3CN)2(SiH3)Cl + HCl", "ωB97M-V": 133.1, "PW6B95-D3(BJ)": 124.3, "PBE0-D3(BJ)": 112.1, "r²SCAN-D4": 121.7}], "agreement": {"margin": 4.0, "all methods": {"on_each_member's_sign": {"agree": 9, "disagree": 0}, "on_each_pair's_order": {"agree": 29, "disagree": 1, "too_close_to_tell": 6}}, "PW6B95-D3(BJ) against ωB97M-V": {"on_each_member's_sign": {"agree": 9, "disagree": 0}, "on_each_pair's_order": {"agree": 32, "disagree": 1, "too_close_to_tell": 3}, "mean_difference": -3.52, "mean_absolute_difference_as_percent_of_the_mean_size": 10.2, "mean_absolute_difference_in_changes_between_members_as_percent_of_their_mean_size": 10.0}, "PBE0-D3(BJ) against ωB97M-V": {"on_each_member's_sign": {"agree": 9, "disagree": 0}, "on_each_pair's_order": {"agree": 31, "disagree": 1, "too_close_to_tell": 4}, "mean_difference": -6.14, "mean_absolute_difference_as_percent_of_the_mean_size": 11.3, "mean_absolute_difference_in_changes_between_members_as_percent_of_their_mean_size": 11.8}, "r²SCAN-D4 against ωB97M-V": {"on_each_member's_sign": {"agree": 9, "disagree": 0}, "on_each_pair's_order": {"agree": 30, "disagree": 0, "too_close_to_tell": 6}, "mean_difference": -2.66, "mean_absolute_difference_as_percent_of_the_mean_size": 11.5, "mean_absolute_difference_in_changes_between_members_as_percent_of_their_mean_size": 12.3}}}]}